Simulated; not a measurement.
{"reaction": "SiH3N(CH3)2 + SnCl4 → SiH2ClN(CH3)2 + SnHCl3", "what": "Exchange of ligands in the gas: H on Si changes places with Cl on the Sn of SnCl4.", "about": "One reaction of two uncharged molecules in the gas. The first is a precursor for atomic layer or chemical vapour deposition, a fragment of one or the product of its earlier exchanges, and the other a co-reactant, etchant, by-product or radical that it may meet. Such reactions run where doses overlap, and are only analogues of those on a surface. The reaction was listed by rule, so the same pair may react faster in another way, and its molecules may never have been made. Each is taken as a monomer, though some, such as BH3 and many of Al's, dimerise. Formulas show which atoms are joined, and no multiple bonds.", "method": {"program": "PySCF 2.15.1, in Gaussian basis sets with density fitting. Elements beyond Kr have scalar-relativistic core potentials, and lighter ones no relativity.", "search": "The learned potential OrbMol-v2 searched each molecule's shapes, conformers and spins. It sought the path from random guesses with the bonds half made, and by drawing the free molecules together, and followed each saddle down on both sides. Isomers of one complex are taken to interconvert freely.", "structures": "The lowest few forms of each molecule and the lowest path's saddles were relaxed in ωB97X-D3(BJ), in def2-TZVP with def2-SVP on C and H. So were that path's intermediates, and the reactants' complex and the deepest one where the potential binds them by over 34 kJ/mol, in one whole spin. That functional also gave the harmonic vibrations (by finite differences), the dipoles, the Mayer bond orders and the Hirshfeld charges, whose free atoms are spherical, spin-restricted Hartree–Fock ones.", "energies": "Single points on those structures in def2-TZVPD, with no counterpoise correction. ωB97M-V is the main method, and each molecule has the spin that is lowest in it. Open shells are unrestricted, and so is a singlet saddle, pair's complex or molecule with a partly filled d shell, where ωB97X-D3(BJ) finds that lower. Those states were tested for stability only in that functional, from which the others start. The d⁰ molecules of Cr, Ru and Os were tested too, unless a doubt says otherwise, but are taken as open shells only where all four functionals prefer that by 8 kJ/mol or more, since exact exchange favours it. Other singlet molecules are restricted and untested. r²SCAN has no exact exchange, and usually puts barriers too low. Spin–orbit coupling is left out, but for the levels of free O, OH and halogen atoms, which are from separate first-order PBE0 runs in our DFT code.", "CCSD(T)": "On restricted Hartree–Fock orbitals with a frozen core, in def2-TZVPP, plus MP2's change on going to def2-QZVPP. It isn't extrapolated to a complete basis. Transition metals' outer s and p shells, and the d shells of Ga to Br and In to I, are correlated in these valence bases with no counterpoise correction, which overbinds their saddles and complexes (by up to 26 kJ/mol, or 39%, in a few tests in MP2).", "thermal_terms": "Ideal gases at 1 bar, of rigid rotors with unscaled harmonic vibrations, each in one conformer. The entropy of modes under about 100 cm⁻¹ is damped by Grimme's formula. All the methods share these terms.", "rates": "Transition-state theory from the free reactants over each saddle, with Eckart's tunnelling. That is in series with their meeting, as hard spheres 5 Å across, and with the products' parting, by detailed balance with such a meeting (or for a single product, with its falling apart at kT/h). They're forward rates, in the limit of high pressure, with any complex in a steady state. An error of 10 kJ/mol changes one eightfold at 300 °C. The shared entropies' error can be tenfold too, and isn't in the spread."}, "known_errors": ["Against measurements on small molecules, ωB97M-V missed three of our five marks. Its reaction enthalpies are off by 7 kJ/mol on average (8%) in 27 cases with no transition metal, which passed, and by 20 (24%) in 14 with one, which missed. Its 16 rates of abstraction are off threefold on average, which passed. Its 12 other rates are off twentyfold, and their changes between like cases by 106%, which missed. The worst are its only two of transition metals: Ti(NMe2)4 with NH3 is ten million times too slow, for no known reason, and Fe(CO)4 with H2, which changes spin, 20,000 times too fast. Its 20 activation energies are off by 7 kJ/mol (42%), which missed. In that order CCSD(T), which lacks that Ti case, is off by 6%, 16%, elevenfold, eightfold and 21%. Four more cases have no calculated rate. Nearly all the rates are of silanes and germanes, and none is of Mo, W, Ru, Rh or Ir, nor of an exchange between centres, a silylation, an addition to an oxo or a transfer of O.", "In 47 random cases with a rate, most of them small, a separate search from other random starts gave one over ten times higher in 1 (2%), by 300,000 times, and over ten times lower in 2.", "DFT refines only the potential's lowest saddle for a stage, unless that fails. "], "molecules": {"SiH3N(CH3)2": {"spin": "singlet", "reacting_bonds": ["Si–H 1.49 Å, order 0.95"], "charges_e": ["Si +0.34"], "dipole_D": 1.06, "symmetry_number": 1}, "SnCl4": {"spin": "singlet", "reacting_bonds": ["Sn–Cl 2.28 Å, order 1.04"], "charges_e": ["Sn +0.56"], "dipole_D": 0.02, "symmetry_number": 12}, "SiH2ClN(CH3)2": {"spin": "singlet", "reacting_bonds": ["Si–Cl 2.07 Å, order 1.11"], "charges_e": ["Si +0.36"], "dipole_D": 2.21, "symmetry_number": 1}, "SnHCl3": {"spin": "singlet", "reacting_bonds": ["Sn–H 1.69 Å, order 0.91"], "charges_e": ["Sn +0.55"], "dipole_D": 2.09, "symmetry_number": 3}}, "reaction_enthalpy_at_298_K_kJ_mol": {"ωB97M-V": -46.8, "PW6B95-D3(BJ)": -44.0, "PBE0-D3(BJ)": -45.6, "r²SCAN-D4": -44.7, "CCSD(T)": -41.6, "range": "5.2 kJ/mol, 12% of their mean size", "signs": "agree"}, "of_which_zero_point_kJ_mol": 1.1, "reaction_entropy_at_298_K_J_mol_K": 6.2, "ωB97M-V_reaction_free_energy_at_1_bar_kJ_mol": {"100 °C": -49.1, "200 °C": -49.7, "300 °C": -50.2, "400 °C": -50.8}, "paths": [{"whole_spin": "singlet", "tries": 176, "path": "The lowest that one search found. A lower one may exist.", "another_search": "Those tries were in two searches, and the other's path is 0.1 powers of ten slower at 300 °C in ωB97M-V.", "stages": [{"saddle_between": "the reactants' complex and the products' complex, by descents on the potential, whose saddle is like this one", "imaginary_mode_cm-1": "163i", "enthalpy_over_the_free_reactants_at_298_K_kJ_mol": {"ωB97M-V": 88.0, "PW6B95-D3(BJ)": 76.8, "PBE0-D3(BJ)": 71.8, "r²SCAN-D4": 69.4, "CCSD(T)": 89.5, "range": "20.1 kJ/mol, 25% of their mean size", "signs": "agree"}, "of_which_zero_point_kJ_mol": 5.5, "entropy_at_298_K_J_mol_K": -168.5, "parting": ["Si–H 1.71 Å, order 0.41", "Sn–Cl 2.44 Å, order 0.65"], "forming": ["Si–Cl 2.47 Å, order 0.50", "Sn–H 1.83 Å, order 0.50"], "charge_on_the_first_reactants_atoms_e": 0.11, "structure_Å": "C 0.00 0.00 0.00; H 1.07 0.20 0.20; H -0.45 0.90 -0.45; H -0.05 -0.81 -0.74; N -0.69 -0.37 1.23; C -0.72 0.70 2.21; H -1.20 1.60 1.80; H 0.30 0.97 2.53; H -1.28 0.39 3.11; Si -1.48 -1.85 1.46; H -0.78 -3.14 1.23; H -1.87 -1.75 2.89; H -1.80 -1.84 -0.22; Sn -3.38 -2.03 -1.11; Cl -3.32 0.24 -1.56; Cl -3.83 -2.58 1.23; Cl -2.28 -3.47 -2.52; Cl -5.56 -2.51 -1.72"}], "lowest_complexes_found": [{"what": "the reactants' complex", "enthalpy_over_the_free_reactants_at_298_K_kJ_mol": {"ωB97M-V": -48.0, "PW6B95-D3(BJ)": -45.3, "PBE0-D3(BJ)": -44.7, "r²SCAN-D4": -44.6, "range": "3.4 kJ/mol, 7% of their mean size", "signs": "agree"}, "entropy_at_298_K_J_mol_K": -182.9, "parting": ["Si–H 1.47 Å, order 0.97", "Sn–Cl 2.33 Å, order 0.90"], "forming": ["Si–Cl 3.20 Å, order 0.06", "Sn–H 3.32 Å, order 0.00"], "other_bonds_between_the_two": ["N–Sn 2.34 Å, order 0.44"], "charge_on_the_first_reactants_atoms_e": 0.2}]}], "rates": {"°C": [100, 200, 300, 400], "log10_rate_constant_cm3_per_molecule_and_s": {"ωB97M-V": [-27.7, -25.0, -23.2, -22.0], "PW6B95-D3(BJ)": [-26.1, -23.7, -22.2, -21.1], "PBE0-D3(BJ)": [-25.4, -23.2, -21.7, -20.7], "r²SCAN-D4": [-25.0, -22.9, -21.5, -20.5], "CCSD(T)": [-27.9, -25.1, -23.4, -22.1], "range": [2.9, 2.2, 1.9, 1.6]}, "ωB97M-V_log10_chance_per_collision": [-18.1, -15.5, -13.8, -12.6], "ωB97M-V_limited_at_300_°C_by": "a saddle", "ωB97M-V_tunnelling_factor_at_the_highest_saddle": [1.0, 1.0, 1.0, 1.0]}, "run_times": ["search over shapes, conformers and spins, with the learned potential OrbMol-v2, 4 runs (5 to 13 atoms): 13 to 32 s each on 4 vCPUs (AMD EPYC, Intel Xeon).", "ωB97X-D3(BJ) relaxations and vibrations, and single points in four functionals, in PySCF (13 atoms): 245 s on 4 vCPUs (AMD EPYC).", "ωB97X-D3(BJ) relaxations and vibrations, and single points in four functionals, in PySCF, 3 runs (5 to 13 atoms): 115 to 227 s each on 8 vCPUs (Intel Xeon).", "search for a reaction's path, with the learned potential OrbMol-v2, 2 runs (18 atoms): 453 to 588 s each on 16 vCPUs (AMD EPYC).", "ωB97X-D3(BJ) saddle search and vibrations, and single points in four functionals, in PySCF, 2 runs (18 atoms): 1,211 to 1,666 s each on 16 vCPUs (AMD EPYC).", "ωB97X-D3(BJ) relaxation of a complex, its vibrations, and single points in four functionals, in PySCF, 2 runs (18 atoms): 1,605 to 1,651 s each on 16 vCPUs (AMD EPYC).", "CCSD(T) in a triple-zeta basis, and MP2 in that and a quadruple-zeta one, in PySCF, 2 runs (18 atoms): 6,708 to 14,088 s each on 32 vCPUs (Intel Xeon).", "CCSD(T) in a triple-zeta basis, and MP2 in that and a quadruple-zeta one, in PySCF, 4 runs (5 to 13 atoms): 93 to 1,126 s each on 8 vCPUs (AMD EPYC)."]}